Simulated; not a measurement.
{"formula": "Fr2RbZrOF5", "space_group": "I4mm", "property": "orbital make-up of the electronic states", "method": {"name": "r²SCAN, with Löwdin's projections of the states", "program": "our DFT code", "known_error": "In our tests on 61 crystals, our DFT code and VASP agreed within 0.05 eV on a centre and 1 point on a share nine times in ten, but another choice of orbitals often changes a share by 10 to 60% of itself, and typically moves a centre by 0.1 eV, or by 0.3 for an early metal's d and 0.7 for a metal's p."}, "notes": ["Our DFT code projects the states on free atoms' orbitals, made orthogonal by Löwdin's method, and our own script averages over energy, so counts and shares are approximate.", "A shell's centre is the mean energy of the middle 80% of its filled states, over all its element's atoms, and its marks are the means around their 10% and 90% points. Its count includes its share of the bonds, so a formally empty shell has one too.", "What a shell has below the lowest energy that is counted, as in the 2s bands of N, O and F, is left out, so its count can be short.", "Energies are from the valence-band top, and states are counted down to −12 eV, or −17 for Rb 4p. A shell may have gaps between its marks, so its centre is a mean and needn't be a level. Weight in a distant band can pull a mark far out, and the centre too.", "The shares of the highest filled and the lowest empty state are means over any states that are degenerate with them. Those within 0.3 eV can differ, since a flatter band nearby can outweigh that state.", "These states are calculated without spin–orbit coupling, which would split Rb 4p.", "The remaining notes are on the crystal's structure and ground state.", "Nearly all the compounds of Fr from which the hull is built are copies of like elements' compounds, so a missing competing phase is likelier than usual.", "The gap of a halide in r²SCAN is typically 25 to 35% too narrow, by our tests."], "caution": "Some of these results are doubtful; see the notes after them.", "values": {"filled_shells": {"Rb 4p": {"electrons_per_atom": 6.0, "centre_eV": -8.46, "lower_mark_eV": -8.6, "upper_mark_eV": -7.8}, "Zr 4d": {"electrons_per_atom": 1.7, "centre_eV": -2.75, "lower_mark_eV": -4.7, "upper_mark_eV": -0.1}, "O 2p": {"electrons_per_atom": 5.0, "centre_eV": -0.15, "lower_mark_eV": -0.9, "upper_mark_eV": 0.0}, "F 2p": {"electrons_per_atom": 5.7, "centre_eV": -2.96, "lower_mark_eV": -4.1, "upper_mark_eV": -2.0}}, "shares_within_0.3_eV_of_the_valence_band_top_percent": {"O 2p": 78, "Zr 4d": 8, "F 2p": 8, "the rest": 5}, "shares_within_0.3_eV_of_the_conduction_band_bottom_percent": {"Zr 4d": 1, "F 2p": 1, "the rest": 98}, "shares_of_the_highest_filled_state_percent": {"O 2p": 80, "Zr 4d": 10, "F 2p": 6, "the rest": 5}, "shares_of_the_lowest_empty_state_percent": {"Zr 4d": 1, "the rest": 99}}, "structure": {"cell": {"a": 6.741, "c": 9.611}, "sites": [["Fr", "4b", 0, 0.5, 0], ["Rb", "2a", 0, 0, 0.244], ["Zr", "2a", 0, 0, 0.7612], ["O", "2a", 0, 0, 0.9551], ["F", "2a", 0, 0, 0.5308], ["F", "8c", 0.216, 0.216, 0.7368]], "relaxed_in": "r²SCAN", "starting_structure": "a guess, made by putting other elements into another crystal's structure, with its cell estimated from like compounds, by learned potentials and a fit to DFT's volumes"}, "ground_state": {"method": "r²SCAN", "program": "our DFT code", "energy_above_hull_meV_per_atom": 0, "magnetic_order": "none"}, "notes_on_the_results": {"notes": ["The highest energy at which Rb 4p holds most of the states is −8.31 eV, and the next band begins 2.30 eV above that.", "The rest of the states lies in shells that aren't named, such as most elements' outer s, or in no orbital, as between the atoms. At the conduction-band bottom it is so large that the named shells are a poor description. Most metals' empty p shells aren't projected on, so their neighbours' counts and shares take in part of that weight."]}, "run_times": {"this_property": ["Our DFT code, r²SCAN single point with density of states (10 atoms, 5×5×5 k-mesh, 12×12×12 k-mesh for the density of states): 53 s on 16 vCPUs (Intel Xeon)."]}}